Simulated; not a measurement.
{"series": "Adsorption of SiH2Cl2 on hydroxylated amorphous oxides", "what_changes": "the oxide", "about": "These values are gathered from the members' own records, and the series may have further members that aren't given here. A pair of members is compared in the methods that have both. The methods disagree on it if two put it in opposite orders, each by more than any stated margin, and it's otherwise too close to tell if one is within that margin. Signs are counted likewise. A percentage is null where the mean size is within the margin. Agreement between methods doesn't show that they're right.", "quantities": [{"quantity": "adsorption energy, in eV", "methods_and_checks": ["Plane-wave PAW DFT, with one adsorbate in a periodic slab's cell. A learned potential proposed the poses, r²SCAN+rVV10 relaxed the best, and the other functionals took its lowest structure, which they relaxed again on metals and left as it was elsewhere, so another form may be lower in them. Each value is for the lowest structure found in which the adsorbate stays whole, counted from the clean slab and the free adsorbate, and is negative for binding. A member that reacted in every start, or in effect in its lowest structure, is missing. Reactions weren't searched for and no barrier was calculated, so a member with no remark on a lower product may be only metastable too. Members can also differ in their cell, as each one's coverage shows, and unlike surfaces in their slab's thickness and in how fully they're ended."], "members": [{"member": "amorphous Al₂O₃ with 7.2 OH per nm²", "note": "0.9 per nm²; Si bonded to the surface's O at 1.87 Å, hydrogen-bonded, with 1 O–H bond of the slab opened; counted from a metastable form of the clean slab; its class is unchecked against measurements", "r²SCAN+rVV10": -1.12, "rev-vdW-DF2": -0.94, "RPBE-D3": -0.93, "HSE06-D3": -1.24, "ωB97M-V": -1.15}, {"member": "amorphous InGaZnO₄ with 6.9 OH per nm²", "note": "0.9 per nm²; Si bonded to the surface's O at 1.84 Å, hydrogen-bonded, reaching below the outermost atoms; counted from a metastable form of the clean slab; the search also met a lower product of a reaction, at -2.19 eV in r²SCAN+rVV10; its class is unchecked against measurements", "r²SCAN+rVV10": -1.11, "rev-vdW-DF2": -0.9, "RPBE-D3": -0.74, "HSE06-D3": -1.15, "ωB97M-V": -1.08}, {"member": "amorphous Ta₂O₅ with 4.7 OH per nm²", "note": "0.8 per nm²; Si bonded to the surface's O at 1.85 Å, hydrogen-bonded, reaching below the outermost atoms; counted from a metastable form of the clean slab; the search also met a lower product of a reaction, at -1.83 eV in r²SCAN+rVV10; its class is unchecked against measurements", "r²SCAN+rVV10": -0.95, "rev-vdW-DF2": -0.8, "RPBE-D3": -0.79, "HSE06-D3": -1.13, "ωB97M-V": -0.96}], "agreement": {"margin": 0.05, "all methods": {"on_each_member's_sign": {"agree": 3, "disagree": 0}, "on_each_pair's_order": {"agree": 1, "disagree": 0, "too_close_to_tell": 2}}, "rev-vdW-DF2 against r²SCAN+rVV10": {"on_each_member's_sign": {"agree": 3, "disagree": 0}, "on_each_pair's_order": {"agree": 2, "disagree": 0, "too_close_to_tell": 1}, "mean_difference": 0.18, "mean_absolute_difference_as_percent_of_the_mean_size": 17.0, "mean_absolute_difference_in_changes_between_members_as_percent_of_their_mean_size": 35.3}, "RPBE-D3 against r²SCAN+rVV10": {"on_each_member's_sign": {"agree": 3, "disagree": 0}, "on_each_pair's_order": {"agree": 1, "disagree": 0, "too_close_to_tell": 2}, "mean_difference": 0.24, "mean_absolute_difference_as_percent_of_the_mean_size": 22.6, "mean_absolute_difference_in_changes_between_members_as_percent_of_their_mean_size": 123.5}, "HSE06-D3 against r²SCAN+rVV10": {"on_each_member's_sign": {"agree": 3, "disagree": 0}, "on_each_pair's_order": {"agree": 1, "disagree": 0, "too_close_to_tell": 2}, "mean_difference": -0.113, "mean_absolute_difference_as_percent_of_the_mean_size": 10.7, "mean_absolute_difference_in_changes_between_members_as_percent_of_their_mean_size": 82.4}, "ωB97M-V against r²SCAN+rVV10": {"on_each_member's_sign": {"agree": 3, "disagree": 0}, "on_each_pair's_order": {"agree": 2, "disagree": 0, "too_close_to_tell": 1}, "mean_difference": -0.00333, "mean_absolute_difference_as_percent_of_the_mean_size": 2.2, "mean_absolute_difference_in_changes_between_members_as_percent_of_their_mean_size": 35.3}}}]}